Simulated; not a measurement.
{"formula": "TlLaW2O8", "space_group": "C2/m", "property": "Bader charges", "method": {"name": "r²SCAN, with Bader's analysis of the density", "program": "our DFT code", "known_error": "In our tests on over 100 crystals, our DFT code's and VASP's mean charges of an element differed by 0.01 e in the median, and by about 0.3 e at most, in perchlorates, where our DFT code's match a calculation with all the electrons."}, "notes": ["Sites are numbered by element in the order of the structure's list, and are given only where an element's atoms differ by 0.05 e or more.", "A Bader charge is not an oxidation state: in a salt it's usually smaller, and in an alloy it also counts how the atoms share the space.", "Our own script averages the atoms' charges, and gives any maximum of the density on a bond between two like atoms of a non-metal or metalloid to those atoms.", "The values leave out spin–orbit coupling.", "The remaining notes are on the crystal's structure and ground state.", "In a wide-gap oxide of Ti, V, Nb, Ta, Mo or W, the gap in r²SCAN is typically 0 to 15% below the measured edge of absorption, by our tests."], "structure": {"cell": {"a": 10.297, "b": 11.002, "c": 7.673, "beta": 125.9}, "sites": [["Tl", "4i", 0.1867, 0, 0.5295], ["La", "4g", 0, 0.1968, 0], ["W", "4h", 0, 0.3365, 0.5], ["W", "4i", 0.3032, 0, 0.0664], ["O", "4i", 0.0834, 0, 0.91], ["O", "4i", 0.4825, 0, 0.6534], ["O", "8j", 0.0449, 0.2396, 0.3575], ["O", "8j", 0.1657, 0.3745, 0.0514], ["O", "8j", 0.2155, 0.3754, 0.7311]], "relaxed_in": "r²SCAN", "starting_structure": "a guess, made by putting other elements into another crystal's structure, and relaxing or resizing it with learned potentials"}, "values": {"mean_charges_e": {"Tl": 0.83, "La": 2.31, "W": 3.06, "O": -1.16}, "charges_of_unlike_sites_e": {"O1": -1.18, "O2": -1.25, "O3": -1.09, "O4": -1.1, "O5": -1.23}, "mean_basin_volumes_Å3": {"Tl": 26.7, "La": 18.1, "W": 9.1, "O": 14.1}}, "ground_state": {"method": "r²SCAN", "program": "our DFT code", "energy_above_hull_meV_per_atom": 0, "magnetic_order": "none"}, "run_times": {"this_property": ["Our DFT code, r²SCAN single point with Bader charges (24 atoms, 120 k-points): 15 s on 16 vCPUs (Intel Xeon)."]}}